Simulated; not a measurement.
{"title": "Ordered monolayers of R–COOH (R = butyl) on bare tetragonal W₂N(001), of the β-Mo₂N type", "method": "Plane-wave PAW DFT in VASP 6.6.1, at 0 K with no vibrations. rev-vdW-DF2 relaxed the structures, and r²SCAN+rVV10, optB88-vdW and BEEF-vdW are single points on those. The three vdW-DFs use VASP's recommended PAW datasets at 500 eV, and r²SCAN+rVV10 harder ones at 600 eV. The single points have real-space projectors, a dipole correction and on a metal a finer mesh of k-points than the relaxations. Smearing is Gaussian, of 0.15 eV on a metal and otherwise 0.03, and energies are extrapolated to none. At each density, rigid molecules with extended chains were packed from random starts, the learned potential PET-MAD-S with D3 relaxed and varied the best of those, and DFT relaxed the lowest few. The free molecule is the lowest of up to four conformers, with its chain extended. A second search on the potential began from the lowest arrangements of the heads and their protons that it had found with ethyl tails. Where a layer seemed to lie too high it had a further start, which was built from a like layer with another tail or on a like face, or came from a longer search on the potential.", "known_errors": "This kind of calculation missed our marks against measured monolayers, each of which was compared at its measured density, or else at the one with the lowest energy per molecule. For 33 layers the change of work function was off by 0.5 to 0.6 eV (69 to 87%, by the functional), mostly too negative, which is about as poor as guessing one value. Only 8 of those were measured from a clean face, and there rev-vdW-DF2 was off by 0.4 eV (56%). The tilts of 22 were off by 23° (109%), mostly too large. The thicknesses of 13 were off by 18%, and the densities of 18 by 19%, both mostly too small. The energies are unchecked. A second, harder search of 55 random layers found a packing over 0.1 eV lower for 3 of them, by up to 0.3 eV (16%). It moved their changes of work function, which depend strongly on the packing, by about 0.14 eV (12%) on average, and by up to 1.6 eV. Finer k-points moved 16 layers' energies by at most 0.02 eV (0.3% on average). The layer is a perfect crystal with at most three molecules in its cell, on a flat face. So small a cell can space the heads unevenly, which overstates a layer's crowding. A real layer has disordered chains, domains and pinholes, and may rebuild the face, as thiolates do on Cu, Ag and Au by binding adatoms. The search started from the stated form of the head, with acidic protons free to move, so another form may be lower. No barrier to forming the layer, or to its falling apart, was calculated. The energies leave out the entropy that a gas loses on binding, and any solvent, so they don't by themselves say which density forms. ", "face": {"name": "bare tetragonal W₂N(001), of the β-Mo₂N type", "made": "The slab was cut from the bulk crystal, with 4 atomic layers. The lowest 2 are held at the bulk's places. The best arrangements from annealing with the learned potential PET-MAD-S were at most 0.01 eV lower in DFT. It keeps the lattice constants of r²SCAN+rVV10, and was relaxed again in each layer's own cell.", "caveat": "This ordered crystal is a model of the cubic phase, whose N atoms are disordered.", "known_error": "The values are for the face as it was prepared, unless a doubt says otherwise. "}, "molecule": {"formula": "C₅H₁₀O₂", "smiles": "OC(=O)CCCC", "R": "butyl"}, "equation": "R–COOH → RCOO* + ½ H₂", "notation": "* marks what is on the face, and a negative energy is downhill from the clean face and the gas. A tilt is from the face's normal, and the thickness runs from the clean face's highest atom to each molecule's highest, both other than H, and is averaged over the cell's molecules. The change of work function is that of the vacuum level over the face, against that under the slab.", "layers": [{"molecules_per_nm²": 5.46, "area_per_molecule_Å²": 18.3, "molecules_in_the_cell": 1, "k_points": "10×10", "energy_of_the_equation_per_molecule_eV": {"rev-vdW-DF2": -3.11, "r²SCAN+rVV10": -3.4, "optB88-vdW": -3.34}, "energy_per_area_in_rev-vdW-DF2_eV_per_nm²": -17.0, "work_function_of_the_clean_slab_eV": {"rev-vdW-DF2": 4.23, "r²SCAN+rVV10": 3.92, "optB88-vdW": 4.23, "BEEF-vdW": 4.18}, "tilt_of_each_tail_degrees": [28], "thickness_Å": 7.0, "gauche_bonds_within_the_cell's_tails": 0, "each_molecule's_bonds_to_the_face_Å": ["O–W 2.10, O–W 2.11"], "packings_relaxed_with_the_potential": 202, "DFT's_other_packings_above_it_eV_per_molecule": [0.0, 0.02]}, {"molecules_per_nm²": 3.64, "area_per_molecule_Å²": 27.5, "molecules_in_the_cell": 2, "k_points": "5×7", "energy_of_the_equation_per_molecule_eV": {"rev-vdW-DF2": -3.16, "r²SCAN+rVV10": -3.45, "optB88-vdW": -3.37}, "energy_per_area_in_rev-vdW-DF2_eV_per_nm²": -11.5, "work_function_of_the_clean_slab_eV": {"rev-vdW-DF2": 4.23, "r²SCAN+rVV10": 3.92, "optB88-vdW": 4.23, "BEEF-vdW": 4.18}, "tilt_of_each_tail_degrees": [40, 99], "thickness_Å": 5.4, "gauche_bonds_within_the_cell's_tails": 0, "each_molecule's_bonds_to_the_face_Å": ["O–W 2.09, O–W 2.12", "O–W 2.10, O–W 2.12"], "packings_relaxed_with_the_potential": 236, "DFT's_other_packings_above_it_eV_per_molecule": [0.02, 0.03, 0.04]}], "between_the_densities": {"molecules_per_nm²_with_the_lowest_energy_per_molecule": {"rev-vdW-DF2": 3.64, "r²SCAN+rVV10": 3.64, "optB88-vdW": 3.64, "BEEF-vdW": 3.64}, "one_density_is_within_0.05_eV_of_the_lowest_in_every_method": true, "note": "An added molecule's energy is a small difference between two layers, which magnifies their errors several times."}, "structure_of_one_layer": {"molecules_per_nm²": 5.46, "cell_Å": [[3.026, -3.026, 0.0], [3.026, 3.026, 0.0], [0.0, 0.0, 36.0]], "atoms_Å": ["W 3.03 -0.00 1.00 held", "N 1.51 -1.51 1.14 held", "W 0.00 0.00 1.29 held", "W 1.51 1.51 2.96 held", "N 3.03 0.00 3.10 held", "W 1.51 -1.51 3.25 held", "W 3.02 -3.03 5.13", "N 4.54 -1.51 5.05", "W 3.01 0.00 5.37", "W 1.56 -1.50 7.03", "N -0.01 -0.06 7.27", "W 4.45 -1.48 7.15", "O 4.09 -1.26 9.21", "C 2.92 -1.13 9.74", "O 1.82 -1.33 9.12", "C 2.80 -0.53 11.11", "C 3.94 -0.72 12.11", "C 3.69 0.10 13.37", "C 4.76 -0.06 14.45", "H 1.84 -0.85 11.53", "H 2.68 0.55 10.89", "H 4.03 -1.79 12.37", "H 4.89 -0.43 11.64", "H 3.60 1.17 13.09", "H 2.70 -0.17 13.79", "H 4.55 0.60 15.32", "H 4.80 -1.09 14.82", "H 5.76 0.21 14.07"]}, "run_times": ["rev-vdW-DF2 relaxation of a molecule in VASP, with the learned potential PET-MAD-S choosing the steps, 2 runs (17 atoms): 191 to 204 s each on 32 vCPUs (AMD EPYC).", "single points of a molecule in VASP, in rev-vdW-DF2, optB88-vdW, BEEF-vdW (17 atoms): 233 s on 32 vCPUs (AMD EPYC).", "single points of a molecule in VASP, in r²SCAN+rVV10 (17 atoms): 247 s on 32 vCPUs (Intel Xeon).", "rev-vdW-DF2 relaxation of a molecule in VASP, with the learned potential PET-MAD-S choosing the steps (2 atoms): 160 s on 8 vCPUs (AMD EPYC).", "single points of a molecule in VASP, in rev-vdW-DF2, optB88-vdW, BEEF-vdW (2 atoms): 206 s on 8 vCPUs (AMD EPYC).", "single points of a molecule in VASP, in r²SCAN+rVV10 (2 atoms): 183 s on 8 vCPUs (AMD EPYC).", "search over packings with the learned potential PET-MAD-S and D3, 6 runs (22 to 28 atoms): 108 to 209 s each on 16 vCPUs (AMD EPYC, Intel Xeon).", "rev-vdW-DF2 relaxation in VASP, with the learned potential PET-MAD-S choosing the steps, 7 runs (12 to 36 atoms): 374 to 3,187 s each on 16 vCPUs (AMD EPYC, Intel Xeon).", "single points in VASP, in rev-vdW-DF2, optB88-vdW, BEEF-vdW, 3 runs (12 to 36 atoms): 1,042 to 4,484 s each on 16 vCPUs (AMD EPYC).", "single points in VASP, in r²SCAN+rVV10, 4 runs (12 to 68 atoms): 733 to 3,839 s each on 32 vCPUs (AMD EPYC, Intel Xeon).", "single points in VASP, in rev-vdW-DF2, with spin (28 atoms): 485 s on 16 vCPUs (AMD EPYC).", "search over packings with the learned potential PET-MAD-S and D3, 6 runs (56 to 68 atoms): 646 to 974 s each on 32 vCPUs (AMD EPYC, Intel Xeon).", "rev-vdW-DF2 relaxation in VASP, with the learned potential PET-MAD-S choosing the steps, 4 runs (68 atoms): 954 to 4,835 s each on 32 vCPUs (AMD EPYC).", "single points in VASP, in rev-vdW-DF2, optB88-vdW, BEEF-vdW (68 atoms): 3,466 s on 32 vCPUs (AMD EPYC).", "single points in VASP, in rev-vdW-DF2, with spin (68 atoms): 952 s on 32 vCPUs (Intel Xeon)."]}